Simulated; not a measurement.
{"formula": "RaCaI4", "space_group": "P2/c", "property": "Bader charges", "method": {"name": "r²SCAN+rVV10, with Bader's analysis of the density", "program": "our DFT code", "known_error": "In our tests on over 100 crystals, our DFT code's and VASP's mean charges of an element differed by 0.01 e in the median, and by about 0.3 e at most, in perchlorates, where our DFT code's match a calculation with all the electrons."}, "notes": ["A Bader charge is not an oxidation state: in a salt it's usually smaller, and in an alloy it also counts how the atoms share the space.", "Our own script averages the atoms' charges, and gives any maximum of the density on a bond between two like atoms of a non-metal or metalloid to those atoms.", "The values leave out spin–orbit coupling.", "The remaining notes are on the crystal's structure and ground state.", "Nearly all the compounds of Ra from which the hull is built are copies of like elements' compounds, so a missing competing phase is likelier than usual.", "The gap of a halide in r²SCAN+rVV10 is typically 25 to 35% too narrow, by our tests.", "With spin–orbit coupling a gap in r²SCAN+rVV10 is usually too narrow, so it needn't be nearer the real one than the gap without."], "structure": {"cell": {"a": 7.978, "b": 8.297, "c": 8.328, "beta": 101.6}, "sites": [["Ra", "2e", 0, 0.2319, 0.25], ["Ca", "2f", 0.5, 0.6605, 0.25], ["I", "4g", 0.2545, 0.433, 0.9899], ["I", "4g", 0.2565, 0.0689, 0.6049]], "relaxed_in": "r²SCAN+rVV10", "starting_structure": "a guess, made by putting other elements into another crystal's structure, with its cell estimated from like compounds, by learned potentials and a fit to DFT's volumes"}, "values": {"mean_charges_e": {"Ra": 1.56, "Ca": 1.54, "I": -0.77}, "mean_basin_volumes_Å3": {"Ra": 33.1, "Ca": 15.1, "I": 54.1}}, "ground_state": {"method": "r²SCAN+rVV10", "program": "our DFT code", "energy_above_hull_meV_per_atom": 46, "magnetic_order": "none"}, "notes_on_the_results": {"notes": ["The basins leave out 2% of the cell, where the density is under 0.001 electrons per bohr³."]}, "run_times": {"this_property": ["Our DFT code, r²SCAN+rVV10 single point with Bader charges (12 atoms, 90 k-points): 14 s on 16 vCPUs (AMD EPYC)."]}}